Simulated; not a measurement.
{"formula": "FeGaCm3S7", "space_group": "P6_3", "property": "orbital make-up of the electronic states", "method": {"name": "r²SCAN, with Löwdin's projections of the states", "program": "our DFT code", "known_error": "In our tests on 61 crystals, our DFT code and VASP agreed within 0.05 eV on a centre and 1 point on a share nine times in ten, but another choice of orbitals often changes a share by 10 to 60% of itself, and typically moves a centre by 0.1 eV, or by 0.3 for an early metal's d and 0.7 for a metal's p."}, "notes": ["Our DFT code projects the states on free atoms' orbitals, made orthogonal by Löwdin's method, and our own script averages over energy, so counts and shares are approximate.", "A shell's centre is the mean energy of the middle 80% of its filled states, over all its element's atoms, and its marks are the means around their 10% and 90% points. Its count includes its share of the bonds, so a formally empty shell has one too.", "Energies are from the valence-band top, and states are counted down to −12 eV, or −17 for Ga 4s, Ga 4p, Cm 6d and S 3p. A shell may have gaps between its marks, so its centre is a mean and needn't be a level. Weight in a distant band can pull a mark far out, and the centre too.", "In reality the 5f states of Cm are much changed by spin–orbit coupling and by correlation, which are left out, so their figures are only a rough guide.", "The shares of the highest filled and the lowest empty state are means over any states that are degenerate with them. Those within 0.3 eV can differ, since a flatter band nearby can outweigh that state.", "The rest of the states lies in shells that aren't named, such as most elements' outer s, or in no orbital, as between the atoms. Most metals' empty p shells aren't projected on, so their neighbours' counts and shares take in part of that weight.", "The d shell of Cm is wide enough to take in part of the neighbours' states, so its weight in the filled states can be too high.", "The remaining notes are on the crystal's structure and ground state.", "Nearly all the compounds of Cm from which the hull is built are copies of like elements' compounds, so a missing competing phase is likelier than usual.", "r²SCAN can choose the wrong magnetic order, or give one to a crystal that really has none."], "caution": "The crystal's structure or ground state is in some doubt; see the notes after the results.", "values": {"filled_shells": {"Fe 3d": {"electrons_per_atom": 6.4, "centre_eV": -3.24, "lower_mark_eV": -5.1, "upper_mark_eV": -0.5}, "Ga 4s": {"electrons_per_atom": 0.9, "centre_eV": -8.56, "lower_mark_eV": -13.9, "upper_mark_eV": -4.9}, "Ga 4p": {"electrons_per_atom": 1.7, "centre_eV": null, "lower_mark_eV": null, "upper_mark_eV": -2.6}, "Cm 6d": {"electrons_per_atom": 1.9, "centre_eV": null, "lower_mark_eV": null, "upper_mark_eV": -1.9}, "Cm 5f": {"electrons_per_atom": 7.1, "centre_eV": -3.37, "lower_mark_eV": -3.8, "upper_mark_eV": -2.6}, "S 3p": {"electrons_per_atom": 4.7, "centre_eV": -3.23, "lower_mark_eV": -5.3, "upper_mark_eV": -1.5}}, "shares_within_0.3_eV_of_the_valence_band_top_percent": {"Fe 3d": 75, "S 3p": 16, "Cm 6d": 4, "Cm 5f": 3, "the rest": 2}, "shares_within_0.3_eV_of_the_conduction_band_bottom_percent": {"Fe 3d": 73, "S 3p": 9, "Cm 6d": 8, "Cm 5f": 5, "the rest": 4}, "shares_of_the_highest_filled_state_percent": {"Fe 3d": 70, "S 3p": 22, "Cm 6d": 3, "Cm 5f": 2, "the rest": 2}, "shares_of_the_lowest_empty_state_percent": {"Fe 3d": 68, "Cm 6d": 12, "S 3p": 8, "Cm 5f": 7, "the rest": 4}}, "structure": {"cell": {"a": 9.789, "c": 6.179}, "sites": [["Fe", "2a", 0, 0, 0], ["Ga", "2b", "1/3", "2/3", 0.1027], ["Cm", "6c", 0.1545, 0.3767, 0.6797], ["S", "2b", "1/3", "2/3", 0.4661], ["S", "6c", 0.0905, 0.5685, 0.9513], ["S", "6c", 0.0999, 0.2345, 0.2604]], "relaxed_in": "r²SCAN", "starting_structure": "a guess, made by putting other elements into another crystal's structure, with its cell estimated from like compounds, by learned potentials and a fit to DFT's volumes"}, "ground_state": {"method": "r²SCAN", "program": "our DFT code", "energy_above_hull_meV_per_atom": 2, "magnetic_order": "antiferromagnetic", "kind_of_order_is_decided_in_this_method": false}, "notes_on_the_results": {"notes": ["Part of Ga 4p lies far down, among the s bands, which pull its lower mark down to −13.0 eV, and can pull its centre too, which comes out at −7.02 eV, so neither is given as a value.", "Part of Cm 6d lies far down, among the s bands, which pull its lower mark down to −13.0 eV, and can pull its centre too, which comes out at −4.99 eV, so neither is given as a value.", "The remaining notes are on the crystal's structure and ground state.", "The magnetic order is undecided, since the states that were compared may fill their orbitals differently.", "In its magnetic order, a distortion strains the crystal by up to 0.3% and shifts atoms by up to 0.03 Å, which is averaged out in the structure that is given.", "Without a U, the gap in r²SCAN of a compound with moments on an open d shell can be several times too narrow."]}, "run_times": {"this_property": ["Our DFT code, r²SCAN single point with density of states (48 atoms, 45 k-points, 216-point k-mesh for the density of states, spin-polarised): 89 min on 16 vCPUs (Intel Xeon)."]}}